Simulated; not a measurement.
{"film": "amorphous In–Ga–Zn oxide (In:Ga:Zn = 2:3:1)", "defect": "two H in an oxygen vacancy", "series": "Pairs of H in oxygen vacancies in amorphous In–Ga–Zn oxide (In:Ga:Zn = 2:3:1), from site to site", "method": "Plane-wave PAW DFT in our DFT code, at the one k-point (¼, ¼, ¼) and at the film's own fixed lattice. r²SCAN found the structures, with the middle of a smooth cutoff at 330 eV in the searches and then at 540 eV. HSE06, DD-PBE0 and HISS are single points at those structures, at 510 eV. DD-PBE0 has 1/ε∞ = 0.282 of exact exchange, by the film's calculated ε∞, and HISS is a double range-separated hybrid. An even number of electrons was relaxed without spin, and then tested for a lower magnetic state in r²SCAN, but in the hybrids only at saddles with a narrow gap. \"HSE06, relaxed\" is no single point, but has each structure converged again in HSE06. At each charge DFT relaxed starting structures about the site, and for a full shell that stayed there a learned potential proposed more. The lowest form at the site was taken, which needn't be the lowest in the cell. Where hops were searched, it then settled, step by step, into any lower minimum that it reaches with its electrons kept, either over less than 0.2 eV or, if that minimum is no hop away, by a way no higher than its lowest hop. Values are for the settled form unless they say otherwise. At charge 0 only forms with both H on metals were searched, and others may lie lower. At +2, which was searched less widely, the pair is H₂, or one H on metal with a hydroxyl near it. A hop moves an O or H by over 1.5 Å to another site, or changes what an H is bonded to. It keeps any trapped electrons at every minimum and saddle on its way, and in r²SCAN has a barrier back of at least 0.15 eV. Its barrier is r²SCAN's highest saddle over the start, with no zero-point energy or correction for images. Where it has several, those within 0.1 eV of that one were tested too, and some lower ones, as where its prefactor is large. Its rate adds the waiting time over any of them that lengthens the wait by a quarter or more in some method. An untested one may still be the slowest. A rate is along that one way, and counts no time in any minimum but the start. A hop's end may fall further. A single hop may be undone, so these aren't the activation energies of diffusion. Climbing-image nudged elastic bands (NEBs) ran towards the likeliest neighbouring minima. A saddle was sought at each hump, and any that converged was relaxed down both sides, until saddles, or NEBs with no hump, joined the two ends, or a few rounds had run. The lowest hops found are given, with each sort of end in turn. Rates are from harmonic transition-state theory with quantum modes and no thermal expansion, times Skodje and Truhlar's tunnelling factor for a parabolic barrier. A prefactor is one saddle's rate divided by exp(−barrier/kT), so it includes the zero-point energy, which the barrier leaves out. Every method's rate has r²SCAN's prefactor, in which any other mode within 15 cm⁻¹ of zero counts as 15. The modes are the whole cell's, at the lower cutoff. Structures and charges are r²SCAN's. In, Ga and Zn count as bonded to O within 2.65, 2.35 and 2.5 Å, and to H within 2.45, 2.2 and 2.25. A bond to O is broken or made if it passes that by 0.15 Å on both sides. Coordinates are in Å from the O, the vacant site, the H or the middle of two H.", "film's_making": "The film is modelled by 8 cubic, periodic and stoichiometric cells of 174 atoms, with no surface and no hydrogen of their own. A learned potential cooled each from a melt, at 10 K/ps from 1,900 to 700 K, at no pressure. r²SCAN relaxed the cells to zero pressure, though a cube keeps a shear stress of about 1 GPa, and aged them: it put a vacancy (neutral, and +2) or a proton at each O, or a hydride beside each metal atom, relaxed, undid that and relaxed again, and kept any form that was over 0.04 eV lower with no O–O or metal–metal bond. A wider search can still find lower ones. A sputtered or ALD film isn't made so, and its structure may differ.", "known_errors": "At 34 sites r²SCAN's search was repeated with twice the effort and another seed. Of their 50 lowest barriers, 37 stayed within 0.05 eV. The rest moved by a median of 24%, and three several-fold, mostly as the defect began in another form. At the full cutoff and with opposite finite differences, 12 hops' r²SCAN prefactors moved by 0.08 of a decade (root mean square; 20%), but the harmonic approximation itself wasn't tested. Converged again in cells eight times as large, in r²SCAN at the lower cutoff, 61 barriers moved by 0.10 eV (root mean square; 12% of their mean), and most where the defect rearranges the film widely. Nine more had saddles whose filled level lay over r²SCAN's conduction edge or within 0.3 eV of it, and at least four of those ionised. Even with their electrons kept at the defect, the nine fell by 25% on average (17% in HSE06 at those structures), and two by over 75%. At the same structures, 31 r²SCAN barriers differed in VASP by 0.05 eV (root mean square; 6%). Against the RPA at the same structures, 36 barriers of defects with H were on average 12% lower in r²SCAN, and 7 to 8% in HSE06 and DD-PBE0, while HISS's scattered by 12%. For 24 of bare vacancies, the root mean square difference was 5% in HSE06 and DD-PBE0, 10% in r²SCAN and 14% in HISS.", "lab_check": "We found no measured barrier or rate that is known to be this defect's, so these values are unchecked. Models of films' anneals and transistors' drift that were built on like calculations have missed their tests against measurements.", "cell": {"atoms": "In24 Ga36 Zn12 O102", "side_Å": 12.95, "film's_density_g/cm³": 5.81}, "site": "cell 5, site 104 (InGa2), an O that was chosen at random, apart from its cell's others, but its defect then led to a lower form of the cell, in which it needn't be a typical one", "charges": [{"charge": "0", "start": {"vacant_O_site_in_the_perfect_film": {"its_metals_(and_how_many_O_each_has)": "Ga at 1.85 Å (4 O), Ga at 2.06 Å (6 O), In at 2.13 Å (6 O)", "Bader_charge_e": -1.31, "electron's_potential_energy_over_the_mean_at_O_eV": -0.19}, "hydrogen_is": "two H on metals", "hydrogen": [{"nearest_O_Å": 2.479, "its_metals": "In at 1.85 Å (4 O), In at 1.91 Å (4 O)", "other_H_Å": 2.146, "Bader_charge_e": -0.44}, {"nearest_O_Å": 2.685, "its_metals": "Ga at 1.56 Å (3 O), In at 2.34 Å (4 O)", "other_H_Å": 2.146, "Bader_charge_e": -0.43}]}, "search": "31 relaxations at neighbouring places, 17 NEBs and 27 saddles", "hops": [{"hop": "H moves among the metals", "saddles_on_the_way": 1, "H_moves_Å": [3.61, 0.75], "film's_change": {"furthest_move": "Ga by 0.38 Å"}, "saddle": {"its_unstable_mode_moves_most": "H", "hydrogen": [{"nearest_O_Å": 2.348, "its_metals": "Ga at 1.72 Å (4 O), Ga at 2.00 Å (3 O)", "other_H_Å": 2.337, "Bader_charge_e": -0.48}, {"nearest_O_Å": 2.737, "its_metals": "Ga at 1.72 Å (3 O), In at 1.92 Å (5 O)", "other_H_Å": 2.337, "Bader_charge_e": -0.46}], "atoms_within_3.5_Å_of_the_moving_H_xyz": "H 0.00 0.00 0.00; Ga 0.65 0.82 1.37; Ga 0.59 1.19 -1.49; H -1.13 1.25 -1.62; O 1.47 1.83 -0.01; O -0.99 0.73 2.23; O -0.49 -2.11 -1.39; O 1.78 -0.50 2.13; O 1.41 -0.14 -2.47; O -2.68 -1.03 0.25; Ga -2.18 -1.43 -1.59; O 2.29 -2.05 0.00; In 0.40 -3.09 0.18; In -2.26 2.13 1.43", "imaginary_wavenumber_cm⁻¹": 88}, "end": {"hydrogen_is": "two H on metals", "hydrogen": [{"nearest_O_Å": 2.451, "its_metals": "Ga at 1.85 Å (4 O), In at 1.89 Å (5 O)", "other_H_Å": 3.573, "Bader_charge_e": -0.47}, {"nearest_O_Å": 2.775, "its_metals": "Ga at 1.65 Å (3 O), In at 2.08 Å (5 O)", "other_H_Å": 3.573, "Bader_charge_e": -0.47}]}, "end_over_the_start_eV": {"r²SCAN": 0.51, "HSE06": 0.55, "DD-PBE0": 0.56, "HISS": 0.59, "HSE06, relaxed": 0.54}, "barrier_eV": {"r²SCAN": 1.09, "HSE06": 1.14, "DD-PBE0": 1.17, "HISS": 1.26, "HSE06, relaxed": 1.14}, "barrier's_range_across_methods": {"eV": 0.17, "percent_of_their_mean": 15}, "zero-point_change_eV": -0.06, "rates": {"100 °C": {"prefactor_THz": 17.0, "log10_of_the_rate_per_second": {"r²SCAN": -1.4, "HSE06": -2.2, "DD-PBE0": -2.5, "HISS": -3.8, "HSE06, relaxed": -2.1}, "range_in_decades": 2.3, "H's_rate_over_D's": 1.4}, "250 °C": {"prefactor_THz": 12.0, "log10_of_the_rate_per_second": {"r²SCAN": 2.6, "HSE06": 2.1, "DD-PBE0": 1.8, "HISS": 1.0, "HSE06, relaxed": 2.1}, "range_in_decades": 1.7, "H's_rate_over_D's": 1.3}, "400 °C": {"prefactor_THz": 10.0, "log10_of_the_rate_per_second": {"r²SCAN": 4.9, "HSE06": 4.5, "DD-PBE0": 4.3, "HISS": 3.6, "HSE06, relaxed": 4.5}, "range_in_decades": 1.3, "H's_rate_over_D's": 1.2}}}, {"hop": "from two H on metals to one H on metal and a hydroxyl", "saddles_on_the_way": 1, "H_moves_Å": [0.35, 1.97], "film's_change": {"furthest_move": "In by 0.67 Å", "move_over_0.5_Å": "1 In and 1 O", "bonds_broken": "1 In–O and 1 Ga–O"}, "saddle": {"its_unstable_mode_moves_most": "H", "hydrogen": [{"nearest_O_Å": 2.528, "its_metals": "In at 1.86 Å (4 O), In at 1.91 Å (4 O)", "other_H_Å": 2.902, "Bader_charge_e": -0.45}, {"nearest_O_Å": 1.411, "next_O_Å": 2.62, "between_those_O_Å": 3.29, "nearest_O's_metals": "Ga at 2.07 Å (5 O), Zn at 2.15 Å (5 O), In at 2.26 Å (6 O)", "its_metals": "Ga at 1.92 Å (3 O), In at 2.43 Å (4 O)", "other_H_Å": 2.902, "Bader_charge_e": 0.02}], "atoms_within_3.5_Å_of_the_moving_H_xyz": "H 0.00 0.00 0.00; O -0.51 -1.18 -0.58; Ga 1.41 0.89 0.95; Ga -1.14 -1.61 1.35; In -1.56 1.73 0.70; O 2.56 -0.46 0.34; In 1.49 -2.19 -0.36; O -2.51 -0.26 0.88; O 0.59 -2.20 1.58; O -0.83 2.23 -1.51; H -0.71 1.48 2.40; O 1.65 0.85 -2.55; Zn -0.65 -1.86 -2.62; O 2.08 2.56 0.36; Zn -0.14 1.29 -3.15", "imaginary_wavenumber_cm⁻¹": 1355}, "end": {"hydrogen_is": "one H on metal and a hydroxyl", "hydrogen": [{"nearest_O_Å": 2.507, "its_metals": "In at 1.78 Å (4 O), In at 1.91 Å (4 O)", "other_H_Å": 3.983, "Bader_charge_e": -0.45}, {"nearest_O_Å": 0.971, "next_O_Å": 2.73, "between_those_O_Å": 3.65, "nearest_O's_metals": "Zn at 2.12 Å (5 O), In at 2.40 Å (6 O), In at 2.41 Å (7 O)", "other_H_Å": 3.983, "Bader_charge_e": 0.55}], "trapped_electrons": {"of_the_highest_filled_level": "Ga with 3 O has 23% (and gains 0.73 e), In with 4 O has 12% (and gains 0.52 e)", "closest_of_those_metals": "Ga–In at 2.79 Å, against 3.53 in the perfect film"}}, "end_over_the_start_eV": {"r²SCAN": 0.13, "HSE06": 0.1, "DD-PBE0": 0.13, "HISS": 0.28, "HSE06, relaxed": 0.1}, "barrier_eV": {"r²SCAN": 1.17, "HSE06": 1.25, "DD-PBE0": 1.31, "HISS": 1.56, "HSE06, relaxed": 1.25}, "barrier's_range_across_methods": {"eV": 0.38, "percent_of_their_mean": 29}, "zero-point_change_eV": -0.11, "rates": {"100 °C": {"prefactor_THz": 1800.0, "log10_of_the_rate_per_second": {"r²SCAN": -0.6, "HSE06": -1.6, "DD-PBE0": -2.5, "HISS": -5.8, "HSE06, relaxed": -1.6}, "range_in_decades": 5.2, "H's_rate_over_D's": 5.6}, "250 °C": {"prefactor_THz": 350.0, "log10_of_the_rate_per_second": {"r²SCAN": 3.3, "HSE06": 2.5, "DD-PBE0": 1.9, "HISS": -0.4, "HSE06, relaxed": 2.5}, "range_in_decades": 3.7, "H's_rate_over_D's": 2.6}, "400 °C": {"prefactor_THz": 190.0, "log10_of_the_rate_per_second": {"r²SCAN": 5.5, "HSE06": 5.0, "DD-PBE0": 4.5, "HISS": 2.6, "HSE06, relaxed": 4.9}, "range_in_decades": 2.9, "H's_rate_over_D's": 2.0}}}, {"hop": "from two H on metals to H₂", "saddles_on_the_way": 1, "H_moves_Å": [1.43, 2.08], "film's_change": {"furthest_move": "In by 0.77 Å", "move_over_0.5_Å": "1 In", "bonds_broken": "1 In–O"}, "saddle": {"its_unstable_mode_moves_most": "H", "hydrogen": [{"nearest_O_Å": 2.479, "its_metals": "In at 1.82 Å (4 O)", "other_H_Å": 0.983, "Bader_charge_e": -0.29}, {"nearest_O_Å": 2.581, "its_metals": "Ga at 1.84 Å (3 O), In at 2.09 Å (4 O)", "other_H_Å": 0.983, "Bader_charge_e": -0.17}], "atoms_within_3.5_Å_of_the_moving_H_xyz": "H 0.00 0.00 0.00; H -0.37 0.04 0.91; Ga 1.64 0.02 -0.84; In -1.40 0.68 -1.39; O 2.42 0.14 0.88; In -1.06 0.89 2.37; O -2.34 -1.26 -1.02; O -0.54 2.69 -0.97; Ga -1.02 -2.66 -0.57; O -1.56 -2.31 1.26; Ga 1.86 -0.31 2.55; O -2.85 0.80 1.17; O 2.30 1.63 -1.50; O 0.74 -3.13 -0.30; O 0.22 -0.59 3.23; O 2.60 -1.36 -1.61; O 0.26 2.48 2.26", "imaginary_wavenumber_cm⁻¹": 622}, "end": {"hydrogen_is": "H₂", "hydrogen": [{"nearest_O_Å": 1.924, "its_metals": "In at 2.29 Å (4 O)", "other_H_Å": 0.761, "Bader_charge_e": 0.08}, {"nearest_O_Å": 2.53, "its_metals": "In at 2.32 Å (4 O)", "other_H_Å": 0.761, "Bader_charge_e": -0.14}], "trapped_electrons": {"of_the_highest_filled_level": "Ga with 3 O has 20% (and gains 0.62 e), In with 4 O has 16% (and gains 0.57 e)", "closest_of_those_metals": "Ga–In at 2.82 Å, against 3.53 in the perfect film"}}, "end_over_the_start_eV": {"r²SCAN": 0.87, "HSE06": 0.84, "DD-PBE0": 0.87, "HISS": 0.99, "HSE06, relaxed": 0.84}, "barrier_eV": {"r²SCAN": 1.45, "HSE06": 1.52, "DD-PBE0": 1.58, "HISS": 1.71, "HSE06, relaxed": 1.52}, "barrier's_range_across_methods": {"eV": 0.27, "percent_of_their_mean": 17}, "zero-point_change_eV": -0.07, "rates": {"100 °C": {"prefactor_THz": 51.0, "log10_of_the_rate_per_second": {"r²SCAN": -5.8, "HSE06": -6.9, "DD-PBE0": -7.6, "HISS": -9.4, "HSE06, relaxed": -6.9}, "range_in_decades": 3.6, "H's_rate_over_D's": 2.1}, "250 °C": {"prefactor_THz": 31.0, "log10_of_the_rate_per_second": {"r²SCAN": -0.4, "HSE06": -1.2, "DD-PBE0": -1.7, "HISS": -3.0, "HSE06, relaxed": -1.2}, "range_in_decades": 2.6, "H's_rate_over_D's": 1.7}, "400 °C": {"prefactor_THz": 25.0, "log10_of_the_rate_per_second": {"r²SCAN": 2.6, "HSE06": 2.0, "DD-PBE0": 1.6, "HISS": 0.6, "HSE06, relaxed": 2.0}, "range_in_decades": 2.0, "H's_rate_over_D's": 1.5}}}]}], "note_on_the_runs": "A run of rough relaxations has up to four, with the time of all and the steps of the longest.", "run_times": ["rough r²SCAN relaxations of a search, in our DFT code, 8 runs (175 atoms): 360 to 1,238 s each on 4 vCPUs (AMD EPYC, Intel Xeon).", "rough r²SCAN bands, with their saddles and descents, in our DFT code, 17 runs (175 atoms): 726 to 10,791 s each on 4 vCPUs (AMD EPYC, Intel Xeon).", "r²SCAN saddle search and single point, in our DFT code, 3 runs (175 atoms): 255 to 873 s each on 8 vCPUs (AMD EPYC, Intel Xeon).", "single points in HSE06, DD-PBE0, HISS, with the search for lower states, in our DFT code, 6 runs (175 atoms): 41 to 115 s each on one H100.", "HSE06 saddle search and single point, in our DFT code, 3 runs (175 atoms): 38 to 40 s each on one H100.", "r²SCAN relaxation and single point, in our DFT code, 3 runs (175 atoms): 166 to 206 s each on 8 vCPUs (AMD EPYC).", "HSE06 relaxation and single point, in our DFT code, 3 runs (175 atoms): 25 to 32 s each on one H100.", "the whole cell's rough r²SCAN force constants, by finite differences, in our DFT code, 4 runs (175 atoms): 202 to 235 s each on one H100."]}